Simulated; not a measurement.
{"title": "Electromigration barriers: the Cu antisite with a vacancy in Cu3Al", "crystal": {"formula": "Cu3Al", "structure": "space group Pmmn", "space group": "Pmmn (59)", "r²SCAN conventional cell's edges in Å, and its angles": [4.187, 5.139, 4.477, 90.0, 90.0, 90.0]}, "method": "Plane-wave PAW DFT in our DFT code, in a periodic cell of 128 sites, at the perfect crystal's lattice at 0 K, with no spin–orbit coupling or zero-point energy. The learned potential PET-MAD proposed the starting structures, and gives none of the values. Structures and vibrations are r²SCAN's, without spin, with 0.25 eV of Gaussian smearing and k-points about 0.26 Å⁻¹ apart. Energies are single points on an interpolated mesh that is three times as fine, extrapolated from 0.15 eV of smearing to none, each with a search for lower electronic and magnetic states at 0.38 Å⁻¹. PBEsol and RPBE take those structures, scaled to their own volumes of the crystal. The smooth cutoff's middle is 450 eV in r²SCAN and 360 eV in the others. Each energy is corrected to zero pressure, by r²SCAN's stress and bulk modulus. The vibrations of form 3, form 4, form 6, form 5, form 7, form 8, form 9, form 10, form 12, form 13, form 11, form 15, the saddle of hop 7, the saddle of hop 9, the saddle of hop 12, the saddle of hop 15, the saddle of hop 18, the saddle of hop 20, the saddle of hop 21, the saddle of hop 22, the saddle of hop 24 and the saddle of hop 25 were run separately, in 462 minutes on an H100, and aren't among its listed runs.", "lab_check": "This method missed its lab check. The main method differed from the measured values of 12 energies of vacancies' formation and migration by 12% on average; 5 elements' activation energies of self-diffusion by 3% on average; 5 elements' diffusion coefficients at high temperatures by a factor of 6.9 on average (all too low); 7 tracers' activation energies in compounds by 27% on average (5 too high); and 4 tracers' diffusion coefficients in compounds by a factor of 110 on average (all too low). Those are in Al, Co, Cu, Mo, MoSi2, Ni2Si, Ni3Al, NiAl, TiAl and W, and we found no firm value for Ru, Rh or Ir. Only the compounds' tracers were outside our limits. Compounds were taken as exactly stoichiometric, though a slight excess of one element can move their energies by more than these misses.", "our_tests": "In r²SCAN, in five or six crystals of high symmetry, cells of over twice the size moved 24 single defects' formation energies by 2% on average (0.13 eV at most), and 10 vacancies' barriers by 2% (0.08 eV). One of those cells' 9 searches for an interstitial missed its lowest form, by 0.2 eV. Denser k-points moved such energies by under 1% on average, and prefactors by up to threefold. A second search, on another potential, repeated 20 of 20 defects' barriers, and VASP's single points differed on 13 by under 1% on average (0.04 eV at most). A search can still miss a lower form or route. ", "about": "As this defect travels it carries 2 Al atoms the other way and 1 Cu atom with it. A migration barrier is the highest saddle of the lowest route found on which the defect advances without end, over the lowest form that has the same atoms, which needn't lie on that route. How much it carries depends on its number too, so the activation energy adds its formation energy, with atoms taken from or given to the bulk. That is an effective energy at 300 °C, with the chemical potentials that the bulk's single defects set at the exact composition. Rates are from classical harmonic transition-state theory, with the forms in equilibrium with each other, and are poor for barriers under about 0.15 eV. All methods use r²SCAN's vibrations of all the free atoms, in which any mode under 1.0 THz counts as that, but for a saddle's unstable one. Diffusion is that of a walk on the listed hops. A hop with no prefactor of its own takes that of r²SCAN's limiting one, and a form with no vibrations of its own takes the entropy of r²SCAN's lowest. The walk's count of parallel paths can be threefold off. The temperatures stand for a working chip, an accelerated test and the hottest step in making its wiring, at zero pressure. The current's force isn't calculated here. Lengths are in Å, volumes in Å³, charges in e and moments in μB. Bader charges are rough, and are left out where the program found their basins unstable. In r²SCAN the Cu antisite with a vacancy rests at 0 K as Cu vacancy and 2 × Cu on Al's site, which is 0.18 eV lower, and its barrier counts from there.", "search": {"about": "The potential tried hops of near atoms of either element into an empty site, and of two in a chain where one alone fell back. The defect had to stay within about 5 Å across, with at most three further misplaced atoms or empty sites. It sought no saddle over 7 eV. r²SCAN screened the likely hops by single points, and refined the lowest routes by climbing-image elastic bands.", "on the potential": {"forms": 502, "elastic bands": 2640}, "in r²SCAN": {"single points": 77, "relaxations": 26, "elastic bands": 25}}, "effective formation energy of its lowest form, eV": {"r²SCAN": 1.66, "PBEsol": 1.74, "RPBE": 1.47, "spread": "0.27 eV, or 17% of their mean size"}, "binding energy of form 1 against its parts far apart (Cu vacancy and 2 × Cu on Al's site), in eV, positive if bound": {"r²SCAN": 0.07, "PBEsol": 0.07, "RPBE": 0.05}, "supercell": [[8.3747, 0.0, 8.9542], [8.3747, 0.0, -8.9542], [8.3747, 10.2772, 0.0]], "perfect crystal, in r²SCAN": {"Al": {"mean Bader charge": 1.69, "mean Bader volume": 6.9}, "Cu": {"mean Bader charge": -0.56, "mean Bader volume": 13.73}}, "forms, with energies over each method's lowest": [{"form": 1, "energy, eV": {"r²SCAN": 0.0, "PBEsol": 0.0, "RPBE": 0.0}, "in r²SCAN": {"parts": [{"part": "Cu vacancy", "site's multiplicity and symmetry": "2, mm2", "neighbours": {"Al": "2 at 2.47, 2 at 2.50", "Cu": "2 at 2.55, 4 at 2.57, 2 at 2.65"}, "neighbours in the perfect cell": {"Cu": "6 at 2.57, 2 at 2.59", "Al": "4 at 2.57"}, "neighbours' mean Bader charges": {"Al": 1.63, "Cu": -0.59}}, {"part": "Cu on Al's site", "neighbours": {"Cu": "12 at 2.54 to 2.58"}, "Bader charge": 0.01, "Bader volume": 11.7}, {"part": "Cu on Al's site", "neighbours": {"Cu": "12 at 2.54 to 2.58"}, "Bader charge": 0.01, "Bader volume": 11.7}], "the parts' distances from each other, from an antisite's lattice site": [5.17, 5.17, 5.14], "structure": {"elements, in order": "Al30Cu97", "positions": [[4.1815, 0.0004, -1.5024], [6.3399, 2.569, -2.9401], [4.1901, 0.0009, 2.9759], [6.2857, 2.5699, 1.5024], [12.568, 0.0006, -1.5027], [14.6517, 2.5698, -2.9702], [12.5648, 5.1382, -5.9772], [14.6554, 7.7129, -7.4491], [8.3747, 0.0992, -1.5185], [10.4101, 2.5689, -2.939], [8.3745, -0.0125, 2.986], [10.4639, 2.5691, 1.5034], [8.3749, -0.0129, 7.4531], [10.4723, 2.5694, 5.9837], [8.3748, 5.0392, -1.5179], [10.4705, 7.6924, -2.9783], [8.3745, 5.1512, 2.9858], [10.4687, 7.7131, 1.5055], [16.7496, 5.1518, -1.5012], [18.8456, 7.7232, -2.9787], [12.5588, 0.0003, 2.9767], [14.6569, 2.5688, 1.5021], [12.5678, 5.1377, -1.5023], [14.6534, 7.7231, -2.9785], [12.5588, 5.1383, 2.9772], [14.6555, 7.7033, 1.5057], [12.5562, 5.1378, 7.4513], [14.6535, 7.6933, 5.9756], [18.8417, 2.569, 1.5019], [18.843, 7.703, 1.505], [8.3752, 5.1427, -6.0079], [2.0814, -0.004, 1.4942], [16.749, 1.2776, 0.7374], [16.7496, 3.8608, 0.7381], [10.4608, 1.2832, -5.2183], [10.4611, 3.8543, -5.2186], [4.1985, 2.5687, -1.4875], [6.3009, 0.0301, -2.9821], [12.567, 1.2953, 5.2096], [12.5669, 3.8427, 5.21], [6.2835, 1.2876, -0.7203], [6.283, 3.8513, -0.7195], [12.5682, 2.5697, -5.965], [6.2875, 0.0019, 1.4943], [4.1818, 1.2888, 0.7398], [4.1824, 3.8504, 0.7402], [6.2879, 1.2785, 3.7463], [14.6623, 3.861, -5.2071], [12.5508, 2.5689, -1.487], [6.2867, -0.0072, 5.9661], [12.5574, 1.2957, -3.7448], [12.5571, 3.8427, -3.744], [14.6574, 1.2779, -0.7303], [14.6578, 3.8611, -0.7301], [12.5618, 7.7077, -5.9624], [6.2873, 5.1378, 1.4943], [20.942, 6.4252, 0.7327], [20.9315, 8.991, 0.7324], [14.6559, 6.4271, -5.2082], [14.6682, 9.012, -5.2066], [8.3754, 1.2805, -3.8084], [10.4494, 0.0303, -2.982], [8.3747, 2.5691, -5.9931], [8.3755, 3.8582, -3.8091], [10.4663, 1.2872, -0.7186], [10.4663, 3.8509, -0.7177], [8.3746, 2.5698, 2.9934], [10.4614, 0.0011, 1.4954], [8.3743, 1.3058, 0.7247], [8.3753, 3.8334, 0.725], [10.4612, 1.2775, 3.7471], [10.4612, 3.86, 3.7468], [16.7494, 2.5696, -1.4758], [10.4637, -0.0078, 5.9657], [8.3746, 1.2854, 5.2199], [8.3745, 3.8541, 5.2207], [2.0914, 1.2779, -0.7308], [18.841, 3.8609, -0.7305], [8.3745, 7.6805, -1.4994], [10.4486, 5.1074, -2.9815], [16.7491, 6.4006, 5.1988], [16.7495, 8.9673, 5.2081], [10.4585, 6.4065, -0.7338], [10.4642, 8.9863, -0.7346], [16.7494, 7.7286, -5.9756], [10.4618, 5.1381, 1.4949], [8.3744, 6.4043, 0.7157], [8.3747, 8.9716, 0.7324], [10.4679, 6.4272, 3.7464], [18.83, 9.0132, -5.2074], [16.7496, 7.7353, -1.5], [10.464, 5.1469, 5.9652], [16.7495, 6.4491, -3.7467], [16.7495, 9.0153, -3.7559], [18.839, 6.4294, -0.7344], [18.8328, 9.0104, -0.7338], [12.556, 2.5694, 2.9895], [14.6665, -0.0045, 1.4962], [12.567, 1.2881, 0.7402], [12.5678, 3.8505, 0.7409], [6.2885, 1.283, -5.2185], [14.6632, 3.8553, 3.7353], [12.5623, 7.7075, -1.4866], [14.6606, 5.1475, -2.9884], [12.554, 6.4208, -3.7396], [12.5693, 8.9942, -3.7393], [14.6599, 6.4291, -0.7338], [14.665, 9.0091, -0.7341], [12.5622, 7.708, 2.9921], [14.6671, 5.1425, 1.4965], [12.5568, 6.4252, 0.733], [12.5678, 8.9909, 0.7328], [14.6691, 6.4033, 3.747], [14.6555, 8.9892, 3.7467], [20.9368, 7.7079, -1.4872], [14.6759, 5.1073, 5.9716], [12.57, 6.4213, 5.2141], [12.5547, 8.995, 5.2139], [6.291, 6.4057, -0.735], [23.0348, 8.9873, -0.7343], [16.7496, 7.6875, 2.9786], [18.8314, 5.1429, 1.4959], [16.7489, 6.4434, 0.7325], [16.7489, 9.0123, 0.7156], [10.4548, 6.4026, -5.2066], [18.8431, 8.9883, 3.7468], [8.3741, -0.0039, -6.0077]]}}}, {"form": 2, "energy, eV": {"r²SCAN": 0.04, "PBEsol": 0.04, "RPBE": 0.03}, "in r²SCAN": {"parts": [{"part": "Cu vacancy", "site's multiplicity and symmetry": "2, mm2"}, "Cu on Al's site", "Cu on Al's site"], "the parts' distances from each other, from an antisite's lattice site": [5.15, 5.15, 5.14], "its vibrations' entropy over form 1's, with thermal expansion, in k": 0.1, "its share of these defects at 300 °C": 0.08}}, {"form": 3, "energy, eV": {"r²SCAN": 0.05, "PBEsol": 0.05, "RPBE": 0.03}, "in r²SCAN": {"parts": [{"part": "Cu vacancy", "site's multiplicity and symmetry": "2, mm2"}, "Cu on Al's site", "Cu on Al's site"], "the parts' distances from each other, from an antisite's lattice site": [4.91, 4.91, 5.14], "its vibrations' entropy over form 1's, with thermal expansion, in k": 0.2, "its share of these defects at 300 °C": 0.14}}, {"form": 4, "energy, eV": {"r²SCAN": 0.07, "PBEsol": 0.06, "RPBE": 0.05}, "in r²SCAN": {"parts": [{"part": "Cu vacancy", "site's multiplicity and symmetry": "2, mm2"}, "Cu on Al's site", "Cu on Al's site"], "the parts' distances from each other, from an antisite's lattice site": [4.91, 3.65, 4.47], "its vibrations' entropy over form 1's, with thermal expansion, in k": 0.1, "its share of these defects at 300 °C": 0.17}}, {"form": 5, "energy, eV": {"r²SCAN": 0.07, "PBEsol": 0.06, "RPBE": 0.05}, "in r²SCAN": {"parts": [{"part": "Cu vacancy", "site's multiplicity and symmetry": "2, mm2"}, "Cu on Al's site", "Cu on Al's site"], "the parts' distances from each other, from an antisite's lattice site": [3.65, 5.15, 3.63], "its vibrations' entropy over form 1's, with thermal expansion, in k": 0.0, "its share of these defects at 300 °C": 0.16}}, {"form": 6, "energy, eV": {"r²SCAN": 0.07, "PBEsol": 0.06, "RPBE": 0.05}, "in r²SCAN": {"parts": [{"part": "Cu vacancy", "site's multiplicity and symmetry": "2, mm2"}, "Cu on Al's site", "Cu on Al's site"], "the parts' distances from each other, from an antisite's lattice site": [3.65, 3.65, 4.19], "its vibrations' entropy over form 1's, with thermal expansion, in k": 0.0, "its share of these defects at 300 °C": 0.03}}, {"form": 7, "energy, eV": {"r²SCAN": 0.1, "PBEsol": 0.14, "RPBE": 0.06}, "in r²SCAN": {"parts": [{"part": "Cu vacancy", "site's multiplicity and symmetry": "2, mm2"}, "Cu on Al's site", "Cu on Al's site"], "the parts' distances from each other, from an antisite's lattice site": [2.57, 2.57, 4.19], "its vibrations' entropy over form 1's, with thermal expansion, in k": 0.2, "its share of these defects at 300 °C": 0.02}}, {"form": 8, "energy, eV": {"r²SCAN": 0.11, "PBEsol": 0.12, "RPBE": 0.07}, "in r²SCAN": {"parts": [{"part": "Cu vacancy", "site's multiplicity and symmetry": "4, m.."}, "Cu on Al's site", "Cu on Al's site"], "the parts' distances from each other, from an antisite's lattice site": [2.57, 4.45, 3.63], "its vibrations' entropy over form 1's, with thermal expansion, in k": 0.4, "its share of these defects at 300 °C": 0.09}}, {"form": 9, "energy, eV": {"r²SCAN": 0.12, "PBEsol": 0.15, "RPBE": 0.08}, "in r²SCAN": {"parts": [{"part": "Cu vacancy", "site's multiplicity and symmetry": "2, mm2"}, "Cu on Al's site", "Cu on Al's site"], "the parts' distances from each other, from an antisite's lattice site": [2.57, 2.57, 3.63], "its vibrations' entropy over form 1's, with thermal expansion, in k": 0.1, "its share of these defects at 300 °C": 0.06}}, {"form": 10, "energy, eV": {"r²SCAN": 0.16, "PBEsol": 0.19, "RPBE": 0.1}, "in r²SCAN": {"parts": [{"part": "Cu vacancy", "site's multiplicity and symmetry": "4, m.."}, "Cu on Al's site", "Cu on Al's site"], "the parts' distances from each other, from an antisite's lattice site": [2.57, 2.57, 4.19], "its vibrations' entropy over form 1's, with thermal expansion, in k": 0.4, "its share of these defects at 300 °C": 0.02}}, {"form": 11, "energy, eV": {"r²SCAN": 0.18, "PBEsol": 0.2, "RPBE": 0.12}, "in r²SCAN": {"parts": [{"part": "Cu vacancy", "site's multiplicity and symmetry": "4, m.."}, "Cu on Al's site", "Cu on Al's site"], "the parts' distances from each other, from an antisite's lattice site": [2.57, 2.59, 3.63], "its vibrations' entropy over form 1's, with thermal expansion, in k": 0.4, "its share of these defects at 300 °C": 0.03}}, {"form": 12, "energy, eV": {"r²SCAN": 0.18, "PBEsol": 0.26, "RPBE": 0.1}, "in r²SCAN": {"parts": ["Al vacancy", "Cu on Al's site"], "the parts' distances from each other, from an antisite's lattice site": [4.19], "its vibrations' entropy over form 1's, with thermal expansion, in k": 0.5, "its share of these defects at 300 °C": 0.01}}, {"form": 13, "energy, eV": {"r²SCAN": 0.18, "PBEsol": 0.2, "RPBE": 0.12}, "in r²SCAN": {"parts": [{"part": "Cu vacancy", "site's multiplicity and symmetry": "4, m.."}, "Cu on Al's site", "Cu on Al's site"], "the parts' distances from each other, from an antisite's lattice site": [2.57, 2.58, 4.47], "its vibrations' entropy over form 1's, with thermal expansion, in k": 0.5, "its share of these defects at 300 °C": 0.02}}, {"form": 14, "energy, eV": {"r²SCAN": 0.24, "PBEsol": 0.25, "RPBE": 0.18}, "in r²SCAN": {"parts": [{"part": "Cu vacancy", "site's multiplicity and symmetry": "2, mm2"}, {"part": "Al on Cu's site", "site's multiplicity and symmetry": "4, m.."}, "Cu on Al's site", "Cu on Al's site", "Cu on Al's site"], "the parts' distances from each other, from an antisite's lattice site": [2.57, 4.91, 2.57, 2.57, 2.57, 2.57, 2.59, 4.19, 3.63, 3.63]}}, {"form": 15, "energy, eV": {"r²SCAN": 0.24, "PBEsol": 0.31, "RPBE": 0.16}, "in r²SCAN": {"parts": ["Al vacancy", "Cu on Al's site"], "the parts' distances from each other, from an antisite's lattice site": [3.63], "its vibrations' entropy over form 1's, with thermal expansion, in k": 0.6, "its share of these defects at 300 °C": 0.01}}, {"form": 16, "energy, eV": {"r²SCAN": 0.25, "PBEsol": 0.28, "RPBE": 0.18}, "in r²SCAN": {"parts": [{"part": "Cu vacancy", "site's multiplicity and symmetry": "2, mm2"}, {"part": "Al on Cu's site", "site's multiplicity and symmetry": "4, m.."}, "Cu on Al's site", "Cu on Al's site", "Cu on Al's site"], "the parts' distances from each other, from an antisite's lattice site": [2.59, 2.57, 2.57, 2.57, 2.57, 2.57, 2.59, 4.19, 3.63, 3.63]}}, {"form": 17, "energy, eV": {"r²SCAN": 0.26, "PBEsol": 0.26, "RPBE": 0.19}, "in r²SCAN": {"parts": [{"part": "Cu vacancy", "site's multiplicity and symmetry": "4, m.."}, {"part": "Al on Cu's site", "site's multiplicity and symmetry": "4, m.."}, "Cu on Al's site", "Cu on Al's site", "Cu on Al's site"], "the parts' distances from each other, from an antisite's lattice site": [2.58, 4.46, 2.58, 2.59, 2.57, 2.58, 2.59, 4.47, 3.63, 4.48]}}, {"form": 18, "energy, eV": {"r²SCAN": 0.26, "PBEsol": 0.31, "RPBE": 0.2}, "in r²SCAN": {"parts": [{"part": "Cu vacancy", "site's multiplicity and symmetry": "2, mm2"}, {"part": "Al on Cu's site", "site's multiplicity and symmetry": "2, mm2"}, "Cu on Al's site", "Cu on Al's site", "Cu on Al's site"], "the parts' distances from each other, from an antisite's lattice site": [3.64, 4.91, 2.57, 2.57, 2.57, 2.57, 2.57, 4.19, 3.63, 3.63]}}, {"form": 19, "energy, eV": {"r²SCAN": 0.3, "PBEsol": 0.31, "RPBE": 0.22}, "in r²SCAN": {"parts": [{"part": "Cu vacancy", "site's multiplicity and symmetry": "4, m.."}, {"part": "Al on Cu's site", "site's multiplicity and symmetry": "4, m.."}, "Cu on Al's site", "Cu on Al's site", "Cu on Al's site"], "the parts' distances from each other, from an antisite's lattice site": [3.63, 4.45, 2.57, 4.45, 2.57, 2.58, 2.59, 4.47, 3.63, 4.48]}}, {"form": 20, "energy, eV": {"r²SCAN": 0.3, "PBEsol": 0.34, "RPBE": 0.22}, "in r²SCAN": {"parts": [{"part": "Cu vacancy", "site's multiplicity and symmetry": "4, m.."}, {"part": "Al on Cu's site", "site's multiplicity and symmetry": "4, m.."}, "Cu on Al's site", "Cu on Al's site", "Cu on Al's site"], "the parts' distances from each other, from an antisite's lattice site": [3.66, 4.92, 2.59, 2.57, 2.57, 2.57, 2.59, 4.19, 3.63, 3.63]}}, {"form": 21, "energy, eV": {"r²SCAN": 0.32, "PBEsol": 0.38, "RPBE": 0.23}, "in r²SCAN": {"parts": ["Al vacancy", {"part": "Al on Cu's site", "site's multiplicity and symmetry": "4, m.."}, "Cu on Al's site", "Cu on Al's site"], "the parts' distances from each other, from an antisite's lattice site": [2.57, 4.19, 3.63, 2.57, 2.59, 3.63]}}, {"form": 22, "energy, eV": {"r²SCAN": 0.35, "PBEsol": 0.41, "RPBE": 0.25}, "in r²SCAN": {"parts": ["Al vacancy", {"part": "Al on Cu's site", "site's multiplicity and symmetry": "4, m.."}, "Cu on Al's site", "Cu on Al's site"], "the parts' distances from each other, from an antisite's lattice site": [2.58, 4.47, 4.48, 2.57, 2.59, 3.63]}}, {"form": 23, "energy, eV": {"r²SCAN": 0.35, "PBEsol": 0.4, "RPBE": 0.25}, "in r²SCAN": {"parts": ["Al vacancy", {"part": "Al on Cu's site", "site's multiplicity and symmetry": "4, m.."}, "Cu on Al's site", "Cu on Al's site"], "the parts' distances from each other, from an antisite's lattice site": [2.59, 3.63, 3.63, 2.57, 2.57, 4.19]}}, {"form": 24, "energy, eV": {"r²SCAN": 0.36, "PBEsol": 0.41, "RPBE": 0.26}, "in r²SCAN": {"parts": ["Al vacancy", {"part": "Al on Cu's site", "site's multiplicity and symmetry": "2, mm2"}, "Cu on Al's site", "Cu on Al's site"], "the parts' distances from each other, from an antisite's lattice site": [2.57, 4.19, 3.63, 2.57, 2.57, 3.63]}}, {"form": 25, "energy, eV": {"r²SCAN": 0.36, "PBEsol": 0.4, "RPBE": 0.26}, "in r²SCAN": {"parts": ["Al vacancy", {"part": "Al on Cu's site", "site's multiplicity and symmetry": "2, mm2"}, "Cu on Al's site", "Cu on Al's site"], "the parts' distances from each other, from an antisite's lattice site": [2.57, 3.63, 3.63, 2.57, 2.57, 4.19]}}, {"form": 26, "energy, eV": {"r²SCAN": 0.36, "PBEsol": 0.42, "RPBE": 0.26}, "in r²SCAN": {"parts": ["Al vacancy", {"part": "Al on Cu's site", "site's multiplicity and symmetry": "4, m.."}, "Cu on Al's site", "Cu on Al's site"], "the parts' distances from each other, from an antisite's lattice site": [2.59, 3.63, 4.48, 2.57, 2.58, 4.47]}}], "hops, with energies likewise": [{"hop": 1, "from form": 25, "to form": 7, "moves": ["Al goes 2.26 Å along about ⟨010⟩, from Cu's site to Al's site"], "saddle, eV": {"r²SCAN": 0.75, "PBEsol": 0.72, "RPBE": 0.58}}, {"hop": 2, "from form": 10, "to form": 10, "moves": ["Cu goes 2.46 Å along about ⟨010⟩, from Cu's site to Cu's site"], "saddle, eV": {"r²SCAN": 0.8, "PBEsol": 0.78, "RPBE": 0.64}}, {"hop": 3, "from form": 11, "to form": 8, "moves": ["Cu goes 2.5 Å along about ⟨010⟩, from Cu's site to Cu's site"], "saddle, eV": {"r²SCAN": 0.81, "PBEsol": 0.8, "RPBE": 0.65}}, {"hop": 4, "from form": 15, "to form": 9, "moves": ["Cu goes 2.46 Å along about ⟨010⟩, from Cu's site to Al's site"], "saddle, eV": {"r²SCAN": 0.85, "PBEsol": 0.9, "RPBE": 0.68}}, {"hop": 5, "from form": 22, "to form": 11, "moves": ["Al goes 2.42 Å along about ⟨012⟩, from Cu's site to Al's site"], "saddle, eV": {"r²SCAN": 0.83, "PBEsol": 0.81, "RPBE": 0.66}}, {"hop": 6, "from form": 23, "to form": 10, "moves": ["Al goes 2.41 Å along about ⟨01-2⟩, from Cu's site to Al's site"], "saddle, eV": {"r²SCAN": 0.84, "PBEsol": 0.79, "RPBE": 0.66}}, {"hop": 7, "from form": 21, "to form": 11, "moves": ["Al goes 2.4 Å, from Cu's site to Al's site"], "saddle, eV": {"r²SCAN": 0.87, "PBEsol": 0.83, "RPBE": 0.7}, "r²SCAN Vineyard prefactor from form 1, THz": 11.0}, {"hop": 8, "from form": 9, "to form": 15, "moves": ["Cu goes 2.5 Å, from Al's site to Cu's site"], "saddle, eV": {"r²SCAN": 0.9, "PBEsol": 0.94, "RPBE": 0.73}}, {"hop": 9, "from form": 24, "to form": 9, "moves": ["Al goes 2.43 Å, from Cu's site to Al's site"], "saddle, eV": {"r²SCAN": 0.88, "PBEsol": 0.86, "RPBE": 0.71}, "r²SCAN Vineyard prefactor from form 1, THz": 9.1}, {"hop": 10, "from form": 11, "to form": 9, "moves": ["Cu goes 2.53 Å along about ⟨012⟩, from Cu's site to Cu's site"], "saddle, eV": {"r²SCAN": 0.89, "PBEsol": 0.9, "RPBE": 0.72}}, {"hop": 11, "from form": 13, "to form": 13, "moves": ["Cu goes 2.48 Å, from Cu's site to Cu's site"], "saddle, eV": {"r²SCAN": 0.93, "PBEsol": 0.91, "RPBE": 0.76}}, {"hop": 12, "from form": 18, "to form": 24, "moves": ["Cu goes 2.44 Å along about ⟨010⟩, from Al's site to Cu's site"], "saddle, eV": {"r²SCAN": 0.95, "PBEsol": 0.99, "RPBE": 0.77}, "r²SCAN Vineyard prefactor from form 1, THz": 4.2}, {"hop": 13, "from form": 11, "to form": 15, "moves": ["Cu goes 2.53 Å along about ⟨01-2⟩, from Al's site to Cu's site"], "saddle, eV": {"r²SCAN": 0.93, "PBEsol": 0.97, "RPBE": 0.75}}, {"hop": 14, "from form": 9, "to form": 11, "moves": ["Cu goes 2.5 Å, from Cu's site to Cu's site"], "saddle, eV": {"r²SCAN": 0.92, "PBEsol": 0.91, "RPBE": 0.76}}, {"hop": 15, "from form": 26, "to form": 13, "moves": ["Al goes 2.48 Å along about ⟨01-2⟩, from Cu's site to Al's site"], "saddle, eV": {"r²SCAN": 0.94, "PBEsol": 0.92, "RPBE": 0.75}, "r²SCAN Vineyard prefactor from form 1, THz": 11.0}, {"hop": 16, "from form": 18, "to form": 25, "moves": ["Cu goes 2.49 Å, from Al's site to Cu's site"], "saddle, eV": {"r²SCAN": 0.98, "PBEsol": 1.01, "RPBE": 0.8}, "r²SCAN Vineyard prefactor from form 1, THz": 5.6}, {"hop": 17, "from form": 8, "to form": 9, "moves": ["Cu goes 2.6 Å along about ⟨01-2⟩, from Cu's site to Cu's site"], "saddle, eV": {"r²SCAN": 0.95, "PBEsol": 0.98, "RPBE": 0.75}}, {"hop": 18, "from form": 21, "to form": 20, "moves": ["Cu goes 2.52 Å along about ⟨01-2⟩, from Cu's site to Al's site"], "saddle, eV": {"r²SCAN": 1.0, "PBEsol": 1.03, "RPBE": 0.81}, "r²SCAN Vineyard prefactor from form 1, THz": 5.0}, {"hop": 19, "from form": 15, "to form": 11, "moves": ["Cu goes 2.53 Å, from Cu's site to Al's site"], "saddle, eV": {"r²SCAN": 0.98, "PBEsol": 1.01, "RPBE": 0.8}}, {"hop": 20, "from form": 14, "to form": 21, "moves": ["Cu goes 2.52 Å along about ⟨010⟩, from Al's site to Cu's site"], "saddle, eV": {"r²SCAN": 1.03, "PBEsol": 1.08, "RPBE": 0.82}, "r²SCAN Vineyard prefactor from form 1, THz": 4.5}, {"hop": 21, "from form": 20, "to form": 16, "moves": ["Cu goes 2.51 Å, from Cu's site to Cu's site"], "saddle, eV": {"r²SCAN": 1.01, "PBEsol": 1.01, "RPBE": 0.83}, "r²SCAN Vineyard prefactor from form 1, THz": 5.7}, {"hop": 22, "from form": 17, "to form": 26, "moves": ["Cu goes 2.54 Å along about ⟨012⟩, from Al's site to Cu's site"], "saddle, eV": {"r²SCAN": 1.04, "PBEsol": 1.08, "RPBE": 0.83}, "r²SCAN Vineyard prefactor from form 1, THz": 5.9}, {"hop": 23, "from form": 19, "to form": 17, "moves": ["Cu goes 2.51 Å, from Cu's site to Cu's site"], "saddle, eV": {"r²SCAN": 1.07, "PBEsol": 1.05, "RPBE": 0.86}, "r²SCAN Vineyard prefactor from form 1, THz": 6.3}, {"hop": 24, "from form": 22, "to form": 19, "moves": ["Cu goes 2.51 Å, from Cu's site to Al's site"], "saddle, eV": {"r²SCAN": 1.05, "PBEsol": 1.07, "RPBE": 0.86}, "r²SCAN Vineyard prefactor from form 1, THz": 6.8}, {"hop": 25, "from form": 14, "to form": 23, "moves": ["Cu goes 2.55 Å, from Al's site to Cu's site"], "saddle, eV": {"r²SCAN": 1.08, "PBEsol": 1.12, "RPBE": 0.87}, "r²SCAN Vineyard prefactor from form 1, THz": 5.9}], "directions": {"along a": {"the hops in one period of r²SCAN's route, each in some orientation and sense": [16, 16, 12, 9, 8, 4, 9, 12, 16, 16, 12, 9, 8, 4, 9, 12], "limiting hop": {"r²SCAN": 16, "PBEsol": 16, "RPBE": 16}, "migration barrier, eV": {"r²SCAN": 0.98, "PBEsol": 1.01, "RPBE": 0.8, "spread": "0.21 eV, or 23% of their mean size"}, "form 1 isn't on this route, whose barrier from its own lowest form is, in eV": {"r²SCAN": 0.85, "PBEsol": 0.86, "RPBE": 0.72}, "each method's limiting saddle over the plain Cu antisite with a vacancy, eV": {"r²SCAN": 0.8, "PBEsol": 0.75, "RPBE": 0.7}, "activation energy, with its formation, eV": {"r²SCAN": 2.64, "PBEsol": 2.75, "RPBE": 2.27, "spread": "0.48 eV, or 19% of their mean size"}, "r²SCAN migration volume": 2.5, "rates": {"r²SCAN unstable mode, i THz": 2.5, "r²SCAN Vineyard prefactor from form 1, in the fixed cell, THz": 5.6, "prefactor with thermal expansion, as used, THz": 20.0, "log10 of the passages over one such saddle each way, per second, over the number of defects in the lowest form": {"100 °C": {"r²SCAN": 0.1, "PBEsol": -0.3, "RPBE": 2.5, "spread": 2.8}, "300 °C": {"r²SCAN": 4.7, "PBEsol": 4.4, "RPBE": 6.3, "spread": 1.9}, "400 °C": {"r²SCAN": 6.0, "PBEsol": 5.7, "RPBE": 7.3, "spread": 1.6}}}, "log10 of the defect's own diffusion coefficient at 300 °C, in cm²/s": {"r²SCAN": -11.5, "PBEsol": -11.8, "RPBE": -10.2}, "limiting saddle, in r²SCAN": {"moving atoms": [{"element": "Cu", "off the straight line": 0.0, "neighbours": {"Cu": "4 at 2.37 to 2.39, 2 at 2.74", "Al": "1 at 2.66, 1 at 2.73"}, "Bader charge": -0.09, "Bader volume": 14.2}], "structure": {"elements, in order": "Al30Cu97", "positions": [[4.1846, 0.0007, -1.4996], [6.2834, 2.5608, -2.9676], [4.1038, 0.0013, 2.9282], [6.2854, 2.575, 1.4979], [12.5545, 0.0015, -1.4851], [14.6526, 2.5831, -2.9928], [12.5681, 5.1351, -5.9771], [14.651, 7.7252, -7.445], [8.3771, -0.0086, -1.4833], [10.4709, 2.5789, -2.9228], [8.3681, 0.0047, 2.9709], [10.4643, 2.5899, 1.5057], [8.3688, 0.0026, 7.4103], [10.4695, 2.5733, 5.9631], [8.3748, 5.1272, -1.5145], [10.47, 7.7105, -2.9902], [8.373, 5.1813, 2.9659], [10.4606, 7.8477, 1.5316], [16.7491, 5.1398, -1.4998], [18.8469, 7.6921, -2.9198], [12.5704, 0.0027, 2.968], [16.7496, 2.3317, 2.9254], [12.559, 5.143, -1.4972], [14.6637, 7.7143, -2.9736], [12.5653, 5.1386, 2.975], [14.6651, 7.6946, 1.4956], [12.564, 5.1324, 7.4591], [14.6557, 7.7021, 5.9676], [16.7494, 5.1474, 2.9669], [18.8423, 7.6858, 1.5041], [6.2661, 2.554, -7.446], [-0.0507, 1.3434, 0.5954], [18.836, 2.4315, 1.5236], [16.7551, 3.8271, 0.7549], [10.5237, 1.3219, -5.087], [10.4566, 3.8428, -5.2406], [4.1778, 2.5676, -1.4749], [6.2876, -0.0032, -2.9949], [12.5528, 1.2884, 5.222], [12.5741, 3.8459, 5.2089], [6.2883, 1.2774, -0.7401], [6.2749, 3.8602, -0.7286], [12.561, 2.5583, -5.9784], [6.265, 0.0005, 1.4855], [4.1803, 1.2816, 0.7249], [4.1615, 3.8213, 0.7485], [6.2675, 1.2804, 3.7304], [14.6534, 3.8734, -5.2137], [12.5651, 2.5805, -1.4604], [6.2861, 0.0062, 5.9513], [12.5837, 1.2849, -3.7175], [12.5493, 3.8441, -3.7467], [14.6298, 1.294, -0.7486], [14.6636, 3.8418, -0.7137], [12.5575, 7.7071, -5.9687], [6.2769, 5.1421, 1.4916], [20.9391, 6.4183, 0.7379], [20.9439, 8.9915, 0.7426], [14.6772, 6.4469, -5.217], [14.6678, 9.0091, -5.1987], [8.3739, 2.5701, -1.4807], [10.4694, -0.0029, -2.9452], [8.3747, 1.2422, -3.7459], [8.3843, 3.8098, -3.7834], [10.4662, 1.2857, -0.7109], [10.4664, 3.8856, -0.7178], [8.3723, 2.588, 2.9881], [10.4701, 0.0037, 1.4917], [8.37, 1.2934, 0.7446], [8.3755, 3.8656, 0.7385], [10.4718, 1.288, 3.7321], [10.4665, 3.8786, 3.7434], [16.7457, 2.5917, -1.5306], [10.4662, 0.0047, 5.9576], [8.3751, 1.3023, 5.1913], [8.3731, 3.8758, 5.1985], [2.0893, 1.275, -0.7245], [18.8332, 3.8131, -0.6974], [8.3731, 7.694, -1.5349], [10.4661, 5.142, -2.9944], [16.7492, 6.4108, 5.1963], [16.7493, 8.9862, 5.1915], [10.458, 6.4546, -0.717], [10.4656, 9.0224, -0.7289], [16.7633, 7.8453, -5.9976], [10.4676, 5.181, 1.4984], [8.38, 6.4276, 0.7243], [8.322, 8.9372, 0.6165], [10.4625, 6.4294, 3.7393], [18.8934, 8.943, -5.0777], [16.7499, 7.6942, -1.4642], [10.4708, 5.1278, 5.9777], [16.7593, 6.4577, -3.7612], [16.7568, 9.0084, -3.7526], [18.8474, 6.3899, -0.7144], [18.8418, 8.9875, -0.7103], [12.5627, 2.5732, 2.9876], [14.7361, 0.0189, 1.5228], [12.5783, 1.2928, 0.7514], [12.5662, 3.8575, 0.7463], [6.2631, 1.2663, -5.1944], [14.6764, 3.8332, 3.7159], [12.5583, 7.7104, -1.499], [14.6564, 5.1462, -2.9849], [12.5714, 6.4279, -3.7506], [12.5575, 8.9923, -3.7457], [14.6465, 6.4138, -0.7279], [14.665, 8.9939, -0.7411], [12.5723, 7.7191, 2.9692], [14.6493, 5.1211, 1.4923], [12.5482, 6.4462, 0.7332], [12.5727, 8.9902, 0.7089], [14.6505, 6.4177, 3.7453], [14.6446, 9.0071, 3.7294], [20.9427, 7.6989, -1.4758], [14.6617, 5.1259, 5.9542], [12.555, 6.4301, 5.2029], [12.5877, 8.9939, 5.2281], [6.2933, 6.425, -0.7285], [23.0071, 9.008, -0.7515], [16.7495, 7.7064, 2.9847], [18.8495, 5.0915, 1.4979], [16.7517, 6.4014, 0.7418], [16.7472, 8.9822, 0.7455], [10.4727, 6.4106, -5.2077], [18.845, 9.0001, 3.7309], [9.4255, -0.0058, -6.7252]]}}}, "along b": {"the hops in one period of r²SCAN's route, each in some orientation and sense": [16, 1, 1, 16, 12, 9, 8, 4, 9, 12, 16, 1, 1, 16, 12, 9, 8, 4, 9, 12], "limiting hop": {"r²SCAN": 16, "PBEsol": 16, "RPBE": 16}, "energies and rates": "the same as along a", "log10 of the defect's own diffusion coefficient at 300 °C, in cm²/s": {"r²SCAN": -11.5, "PBEsol": -11.8, "RPBE": -10.1}}, "along c": {"the hops in one period of r²SCAN's route, each in some orientation and sense": [23, 22, 15, 11, 15, 22, 23, 24, 5, 13, 19, 5, 24], "limiting hop": {"r²SCAN": 23, "PBEsol": 22, "RPBE": 24}, "migration barrier, eV": {"r²SCAN": 1.07, "PBEsol": 1.08, "RPBE": 0.86, "spread": "0.22 eV, or 22% of their mean size"}, "form 1 isn't on this route, whose barrier from its own lowest form is, in eV": {"r²SCAN": 0.89, "PBEsol": 0.88, "RPBE": 0.75}, "each method's limiting saddle over the plain Cu antisite with a vacancy, eV": {"r²SCAN": 0.89, "PBEsol": 0.82, "RPBE": 0.76}, "activation energy, with its formation, eV": {"r²SCAN": 2.73, "PBEsol": 2.82, "RPBE": 2.33, "spread": "0.49 eV, or 19% of their mean size"}, "r²SCAN migration volume": 2.6, "rates": {"r²SCAN unstable mode, i THz": 2.7, "r²SCAN Vineyard prefactor from form 1, in the fixed cell, THz": 6.3, "prefactor with thermal expansion, as used, THz": 23.0, "prefactor in a method with another limiting hop or lowest form, from r²SCAN's vibrations of those, with thermal expansion, as used, THz": {"PBEsol": 26.0, "RPBE": 28.0}, "log10 of the passages over one such saddle each way, per second, over the number of defects in the lowest form": {"100 °C": {"r²SCAN": -1.0, "PBEsol": -1.2, "RPBE": 1.8, "spread": 3.0}, "300 °C": {"r²SCAN": 4.0, "PBEsol": 3.9, "RPBE": 5.9, "spread": 2.0}, "400 °C": {"r²SCAN": 5.4, "PBEsol": 5.3, "RPBE": 7.0, "spread": 1.7}}}, "log10 of the defect's own diffusion coefficient at 300 °C, in cm²/s": {"r²SCAN": -11.9, "PBEsol": -12.0, "RPBE": -10.4}, "limiting saddle, in r²SCAN": {"moving atoms": [{"element": "Cu", "off the straight line": 0.03, "neighbours": {"Cu": "1 at 2.36, 2 at 2.39, 1 at 2.72, 2 at 2.79", "Al": "1 at 2.39, 1 at 2.66"}, "Bader charge": -0.29, "Bader volume": 15.1}], "structure": {"elements, in order": "Al30Cu97", "positions": [[4.1744, -0.0304, -1.4995], [6.278, 2.5662, -2.9676], [4.2251, 0.0062, 3.0065], [6.2811, 2.588, 1.495], [12.5744, -0.0023, -1.4944], [14.6595, 2.5725, -2.9661], [12.566, 5.1334, -5.9876], [14.6807, 7.7515, -7.4493], [8.3713, -0.0037, -1.4964], [10.4653, 2.5808, -2.9698], [8.3805, 0.0055, 2.9586], [10.4627, 2.581, 1.4912], [8.4289, 1.1112, 9.6458], [10.4581, 2.5477, 5.9868], [8.3762, 5.1464, -1.4938], [10.4598, 7.7435, -2.9425], [8.3831, 5.1781, 2.9516], [10.5333, 7.6767, 1.6236], [16.7504, 5.1102, -1.4891], [18.8429, 7.7, -2.9496], [12.5473, -0.0077, 2.987], [14.6092, 2.587, 1.5191], [12.5411, 5.1577, -1.4913], [14.662, 7.7193, -2.9848], [12.5569, 5.1384, 2.9739], [14.6591, 7.7089, 1.4934], [12.5633, 5.1261, 7.4666], [14.6292, 7.7217, 5.9488], [16.7496, 5.0959, 2.9499], [18.8489, 7.6918, 1.4973], [8.3808, 2.5129, -6.014], [2.1606, 0.0383, 1.6148], [18.839, 2.5552, 1.4997], [16.7436, 3.791, 0.7253], [10.4659, 1.2903, -5.1874], [10.4633, 3.8513, -5.2222], [4.1672, 2.543, -1.4719], [6.2887, 0.0022, -2.9952], [12.5608, 1.2841, 5.2181], [12.5549, 3.8425, 5.222], [6.2848, 1.283, -0.7399], [6.2787, 3.8613, -0.7312], [12.5459, 2.5688, -5.9787], [6.2877, 0.008, 1.4786], [4.1852, 1.2825, 0.734], [4.1836, 3.8411, 0.7364], [6.2857, 1.3049, 3.728], [14.6605, 3.8744, -5.2102], [12.556, 2.5787, -1.4841], [6.2607, 0.009, 5.9376], [12.5579, 1.306, -3.7324], [12.5561, 3.8596, -3.7446], [14.6561, 1.2861, -0.718], [14.6444, 3.8608, -0.7288], [12.5553, 7.7059, -5.9609], [6.3063, 5.1709, 1.4796], [20.9369, 6.4239, 0.7442], [20.9605, 8.9892, 0.7314], [14.661, 6.429, -5.2134], [14.6602, 9.0121, -5.219], [8.3773, 2.5761, -1.4896], [10.464, 0.0063, -2.9801], [8.3767, 1.2725, -3.7586], [8.375, 3.8229, -3.7602], [10.4675, 1.2812, -0.7401], [10.4608, 3.8793, -0.734], [8.3759, 2.5957, 2.9676], [10.471, -0.0047, 1.4794], [8.3773, 1.2982, 0.7289], [8.3756, 3.8781, 0.7268], [10.4626, 1.2844, 3.7246], [10.4628, 3.8554, 3.7518], [16.7609, 2.5473, -1.4921], [10.4559, 0.0038, 5.9539], [8.3692, 1.3219, 5.1628], [8.3734, 3.8728, 5.1978], [2.0933, 1.1794, -0.7212], [18.845, 3.8166, -0.7162], [8.3117, 7.6593, -1.6263], [10.4549, 5.1562, -2.9749], [16.7468, 6.3927, 5.1595], [16.7494, 8.9841, 5.18], [10.4538, 6.529, -0.7054], [8.327, 10.3386, -1.665], [16.7534, 7.7364, -5.9551], [10.4588, 5.1446, 1.4824], [8.3939, 6.5565, 0.702], [9.3704, 8.9933, 0.0053], [10.4703, 6.404, 3.7869], [18.8447, 8.9983, -5.1669], [16.7482, 7.7016, -1.4814], [10.4664, 5.1203, 5.9901], [16.7497, 6.4295, -3.7244], [16.7538, 8.9973, -3.7465], [18.8441, 6.3982, -0.7228], [18.8508, 8.9908, -0.7285], [12.5493, 2.564, 2.998], [14.6597, 0.0176, 1.5093], [12.5492, 1.2912, 0.7379], [12.5457, 3.8596, 0.7305], [6.2884, 1.2764, -5.2095], [14.6562, 3.8516, 3.7547], [12.57, 7.7063, -1.4931], [14.6446, 5.1498, -2.9787], [12.555, 6.4284, -3.7473], [12.5489, 8.9849, -3.727], [14.6642, 6.4151, -0.736], [14.6444, 8.997, -0.7337], [12.5981, 7.7143, 3.0209], [14.6537, 5.1356, 1.4868], [12.573, 6.4367, 0.7319], [12.5287, 8.9871, 0.728], [14.6592, 6.405, 3.7337], [14.6761, 9.0025, 3.7253], [20.9446, 7.7086, -1.4774], [14.6653, 5.1427, 5.9788], [12.5613, 6.4143, 5.227], [12.5536, 8.9925, 5.2281], [6.2772, 6.4395, -0.7241], [23.111, 9.0197, -0.7219], [16.757, 7.6923, 2.9716], [18.8392, 5.1021, 1.4917], [16.7526, 6.4038, 0.7343], [16.7496, 8.9807, 0.7301], [10.4678, 6.4175, -5.2033], [18.8369, 8.9908, 3.7397], [8.3828, -0.0318, -5.9839]]}}}}, "for reference, copper's vacancy, calculated alike": {"migration barrier, eV": {"r²SCAN": 0.81, "PBEsol": 0.82, "RPBE": 0.69}, "activation energy, with its formation, eV": {"r²SCAN": 1.96, "PBEsol": 2.07, "RPBE": 1.68}}, "doubts": ["Some of these results are doubtful; see the notes after them."], "notes_on_the_results": {"doubts": ["The potential's search left paths untried or unsettled that might be lower along c."]}, "run_times": ["r²SCAN relaxation of the crystal, and its stresses in each functional, in our DFT code (8 atoms): 138 s on 16 vCPUs (AMD EPYC).", "r²SCAN relaxation in our DFT code (128 atoms): 7 s on one H200.", "r²SCAN single point, with a search for lower electronic states, in our DFT code (128 atoms): 22 s on one H200.", "PBEsol single point, with a search for lower electronic states, in our DFT code (128 atoms): 14 s on one H200.", "RPBE single point, with a search for lower electronic states, in our DFT code (128 atoms): 14 s on one H200.", "r²SCAN vibrations in our DFT code, 2 runs (128 atoms): 21 s each on one H200.", "search for forms and paths on a learned potential (127 atoms): 6,230 s on 16 vCPUs (AMD EPYC).", "r²SCAN single points on proposed structures in our DFT code, 13 runs (127 atoms): 15 to 32 s each on one H100.", "r²SCAN relaxation in our DFT code, 26 runs (127 atoms): 9 to 19 s each on one H100.", "r²SCAN climbing-image elastic band in our DFT code, 25 runs (127 atoms): 21 to 44 s each on one H100.", "r²SCAN single point, with a search for lower electronic states, in our DFT code, 51 runs (127 atoms): 25 to 37 s each on one H100.", "PBEsol single point, with a search for lower electronic states, in our DFT code, 51 runs (127 atoms): 16 to 29 s each on one H100.", "RPBE single point, with a search for lower electronic states, in our DFT code, 51 runs (127 atoms): 17 to 28 s each on one H100.", "r²SCAN vibrations, for some of the atoms, in our DFT code, 3 runs (127 atoms): 4,395 to 4,583 s each on 16 vCPUs (AMD EPYC, Intel Xeon).", "r²SCAN vibrations, for some of the atoms, in our DFT code, 19 runs (127 atoms): 136 to 195 s each on one H100.", "search for forms and paths on a learned potential (127 atoms): 2,661 s on 32 vCPUs (Intel Xeon)."]}